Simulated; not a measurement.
{"series": "Local modes of an interstitial atom in zinc-blende GaP", "what_changes": "the atom, with its charge", "about": "These values are gathered from the members' own records, and the series may have further members that aren't given here. A pair of members is compared in the methods that have both. The methods disagree on it if two put it in opposite orders, each by more than any stated margin, and it's otherwise too close to tell if one is within that margin. Signs are counted likewise. A percentage is null where the mean size is within the margin. Agreement between methods doesn't show that they're right.", "quantities": [{"quantity": "the harmonic wavenumber of the highest local vibrational mode of the defect's light atoms and their neighbours, in cm⁻¹", "methods_and_checks": [{"for": ["H_i(+1)", "H_i(-1)"], "about": "Plane-wave PAW DFT in VASP, by finite displacements, in cells of 64 to 224 sites. Each method relaxes the defect itself, on one fixed lattice. A mode counts as local only outside the host's phonon bands, so a defect with none may still vibrate faster than one whose mode lies in a gap between them. Another method's value is for the mode that is highest in r²SCAN, though it may not be that method's own highest. It's r²SCAN's value times their ratio, which may be from a smaller cell or fewer k-points. A small v is a vacancy. For modes of H, r²SCAN passed a check against 43 measured lines, mostly stretches, in Si, Ge, III–V and II–VI compounds and oxides. Taking the anharmonic fundamental where one is given, it was 3.3% off on average and 12% at worst, and its changes between defects in one host were 15% off, with the right sign in all 61 that were over 3%. Ten of those stretches have only a harmonic value, which was 5% too high on average. With the same anharmonic shifts, HSE06 was about 4% off (mostly too high), PBEsol 6% (mostly too low) and RPBE 3%."}, {"for": ["P_i(+1)", "P_i(-1)", "P_i(0)"], "about": "Plane-wave PAW DFT in VASP, by finite displacements, in cells of 64 to 224 sites. Each method relaxes the defect itself, on one fixed lattice. A mode counts as local only outside the host's phonon bands, so a defect with none may still vibrate faster than one whose mode lies in a gap between them. Another method's value is for the mode that is highest in r²SCAN, though it may not be that method's own highest. It's r²SCAN's value times their ratio, which may be from a smaller cell or fewer k-points. A small v is a vacancy. For modes of heavier atoms, r²SCAN passed a check against 45 measured lines in semiconductors, with none in an oxide. It found no mode for one. Its harmonic values of the rest were 2.0% off on average and 9% at worst, and its changes between defects in one host were 8% off, with the right sign in 269 of the 270 that were over 3%. HSE06 was about 2% off, and PBEsol and RPBE 3 to 4% too low."}], "members": [{"member": "H_i(+1)", "note": "In r²SCAN it lies 499% above the host's phonon bands. The light atom with the largest share is H (98%), which is nearest to P at 1.42 Å and Ga at 1.87 Å.", "r²SCAN": 2382.0, "HSE06": 2442.0, "PBEsol": 2280.0, "RPBE": 2353.0}, {"member": "H_i(-1)", "note": "In r²SCAN it lies 233% above the host's phonon bands. The light atom with the largest share is H (99%), which is nearest to Ga at 1.72 Å.", "r²SCAN": 1323.0, "HSE06": 1288.0, "PBEsol": 1186.0, "RPBE": 1222.0}, {"member": "P_i(+1)", "note": "In r²SCAN it lies 21% above the host's phonon bands. The light atom with the largest share is P (50%), which is nearest to P at 2.19 Å and P at 2.19 Å.", "r²SCAN": 482.0, "HSE06": 498.0, "PBEsol": 468.0, "RPBE": 480.0}, {"member": "P_i(-1)", "note": "In r²SCAN it lies 36% above the host's phonon bands. The light atom with the largest share is P (48%), which is nearest to P at 2.12 Å and Ga at 2.24 Å.", "r²SCAN": 542.0, "HSE06": 541.0}, {"member": "P_i(0)", "note": "In r²SCAN it lies 42% above the host's phonon bands. The light atom with the largest share is P (51%), which is nearest to P at 2.10 Å and Ga at 2.22 Å.", "r²SCAN": 565.0, "HSE06": 568.0, "PBEsol": 519.0, "RPBE": 530.0}], "agreement": {"margin": 10.0, "all methods": {"on_each_member's_sign": {"agree": 5, "disagree": 0}, "on_each_pair's_order": {"agree": 10, "disagree": 0}}, "HSE06 against r²SCAN": {"on_each_member's_sign": {"agree": 5, "disagree": 0}, "on_each_pair's_order": {"agree": 10, "disagree": 0}, "mean_difference": 8.6, "mean_absolute_difference_as_percent_of_the_mean_size": 2.2, "mean_absolute_difference_in_changes_between_members_as_percent_of_their_mean_size": 4.5}, "PBEsol against r²SCAN": {"on_each_member's_sign": {"agree": 4, "disagree": 0}, "on_each_pair's_order": {"agree": 6, "disagree": 0}, "mean_difference": -74.8, "mean_absolute_difference_as_percent_of_the_mean_size": 6.3, "mean_absolute_difference_in_changes_between_members_as_percent_of_their_mean_size": 6.6}, "RPBE against r²SCAN": {"on_each_member's_sign": {"agree": 4, "disagree": 0}, "on_each_pair's_order": {"agree": 6, "disagree": 0}, "mean_difference": -41.8, "mean_absolute_difference_as_percent_of_the_mean_size": 3.5, "mean_absolute_difference_in_changes_between_members_as_percent_of_their_mean_size": 4.7}}}]}